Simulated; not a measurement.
{"series": "Ir in place of Rh at the dislocations of Rh", "what_changes": "the dislocation", "about": "These values are gathered from the members' own records, and the series may have further members that aren't given here. A pair of members is compared in the methods that have both. The methods disagree on it if two put it in opposite orders, each by more than any stated margin, and it's otherwise too close to tell if one is within that margin. Signs are counted likewise. A percentage is null where the mean size is within the margin. Agreement between methods doesn't show that they're right.", "quantities": [{"quantity": "the binding energy at the best place found, in eV (positive for attraction)", "methods_and_checks": ["Plane-wave PAW DFT, on periodic arrays of dislocations 1 to 4 nm apart. PBEsol relaxed the structures, or RPBE those of Fe, Co and Ni, and the other methods are single points. This kind of calculation narrowly missed its check against measurements. r²SCAN gave 9 of 13 bindings within a factor of 1.5 (median error 18%), while H in Al, N in Fe, O in Ta and Ag in Al were 36 to 70% too weak. Differences between like cases had 13 of 16 signs right, but a median error of 53%, where 50% was allowed. That covers only the hosts Al, Fe, Ni, Cu, Ag, Ta and W."], "members": [{"member": "1/2⟨110⟩ edge dislocation", "note": "Its record lists doubts.", "PBEsol": 0.02, "r²SCAN": 0.01, "RPBE": 0.0}, {"member": "1/2⟨110⟩ 60° dislocation", "PBEsol": 0.03, "r²SCAN": 0.02, "RPBE": 0.01}], "agreement": {"margin": 0.03, "all methods": {"on_each_member's_sign": {"agree": 0, "disagree": 0, "too_close_to_tell": 2}, "on_each_pair's_order": {"agree": 0, "disagree": 0, "too_close_to_tell": 1}}, "r²SCAN against PBEsol": {"on_each_member's_sign": {"agree": 0, "disagree": 0, "too_close_to_tell": 2}, "on_each_pair's_order": {"agree": 0, "disagree": 0, "too_close_to_tell": 1}, "mean_difference": -0.01, "mean_absolute_difference_as_percent_of_the_mean_size": null, "mean_absolute_difference_in_changes_between_members_as_percent_of_their_mean_size": null}, "RPBE against PBEsol": {"on_each_member's_sign": {"agree": 0, "disagree": 0, "too_close_to_tell": 2}, "on_each_pair's_order": {"agree": 0, "disagree": 0, "too_close_to_tell": 1}, "mean_difference": -0.02, "mean_absolute_difference_as_percent_of_the_mean_size": null, "mean_absolute_difference_in_changes_between_members_as_percent_of_their_mean_size": null}}}]}